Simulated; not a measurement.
{"formula": "Ca2RhRuO6", "space_group": "P2_1/c", "property": "Bader charges", "method": {"name": "r²SCAN, with Bader's analysis of the density", "program": "our DFT code", "known_error": "In our tests on over 100 crystals, our DFT code's and VASP's mean charges of an element differed by 0.01 e in the median, and by about 0.3 e at most, in perchlorates, where our DFT code's match a calculation with all the electrons."}, "notes": ["A Bader charge is not an oxidation state: in a salt it's usually smaller, and in an alloy it also counts how the atoms share the space.", "Our own script averages the atoms' charges, and gives any maximum of the density on a bond between two like atoms of a non-metal or metalloid to those atoms.", "The remaining notes are on the crystal's structure and ground state.", "r²SCAN can choose the wrong magnetic order, or give one to a crystal that really has none."], "caution": "The crystal's structure or ground state is in some doubt; see the notes after the results.", "values": {"mean_charges_e": {"Ca": 1.6, "Rh": 1.45, "Ru": 2.02, "O": -1.11}, "mean_basin_volumes_Å3": {"Ca": 11.0, "Rh": 11.5, "Ru": 9.9, "O": 11.6}}, "structure": {"cell": {"a": 5.335, "b": 5.548, "c": 9.29, "beta": 124.59}, "sites": [["Ca", "4e", 0.2317, 0.0624, 0.7487], ["Rh", "2a", 0, 0, 0], ["Ru", "2d", 0.5, 0, 0.5], ["O", "4e", 0.151, 0.1944, 0.4515], ["O", "4e", 0.2571, 0.706, 0.448], ["O", "4e", 0.354, 0.0282, 0.2541]], "relaxed_in": "r²SCAN", "starting_structure": "a guess, made by putting other elements into another crystal's structure, and relaxing or resizing it with learned potentials"}, "ground_state": {"method": "r²SCAN", "program": "our DFT code", "energy_above_hull_meV_per_atom": 0, "magnetic_order": "ferromagnetic"}, "notes_on_the_results": {"notes": ["The remaining notes are on the crystal's structure and ground state.", "Without a U, the gap in r²SCAN of a compound with moments on an open d shell can be several times too narrow.", "The ground state leaves out spin–orbit coupling, which is strong on Ru, and can change or remove the moments, and with them the order and any gap."]}, "run_times": {"this_property": ["Our DFT code, r²SCAN single point with Bader charges (20 atoms, 192 k-points, spin-polarised): 23 s on 16 vCPUs (AMD EPYC)."]}}